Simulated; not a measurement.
{"material": "P-6m2 TaN(10-11) on P2₁/c Pb₂O₃(100)", "family": "metals on semiconductors and insulators", "design": {"substrate": "Pb2O3", "film": "TaN P-6m2", "fit": 1}, "method": "One abrupt interface between two stoichiometric slabs in vacuum, at 0 K, with the film strained to the substrate. Indices are on the axes of each space group's standard setting. Each crystal was relaxed beforehand in r²SCAN+rVV10 in VASP. The learned potential PET-MAD ranked its faces and endings, and with D3 chose the arrangement, and but for magnetic metals and some other magnets set the film's thinning and inner displacements and each slab's far face, which DFT holds as they are. r²SCAN+rVV10 in our DFT code (PAW, 480 eV, dipole correction) relaxed up to 6 Å on each side of the interface, and the same atoms of each slab alone, for up to three pairs of endings. The values are those of the pair with the highest work of separation less the cost of its two cuts, which is the potential's less what the bare slabs gain in DFT. Band edges are those of the unstrained bulk crystals in HSE06, plus any spin–orbit shift from r²SCAN in VASP, lined up by the atoms' potentials in each slab's middle, and followed to the interface along any field there.", "check_against_measurements": {"summary": "The barriers were compared with published measurements on 249 pairs, whatever face was measured and with a pair's two barriers related by its measured gap, and were 0.45 eV off for electrons and 0.53 for holes (root mean square), with the largest misses on wide gaps. Their differences between two substrates under one metal beat predicting none, though for electrons only narrowly without the gaps of over 5 eV, but those between two metals on one substrate didn't: they were 0.44 eV off against 0.38, though 70% of those measured at 0.2 eV or more had the right sign. The works were compared with those of 62 pairs, mostly from liquid drops on ceramics or glass and then raised by 28% (the median by which the solid metals' calculated surface energies exceed their liquids' measured surface tensions), and were 0.76 J/m² too high on average, most of all on nitrides, SiC and diamond, and their differences were worse than predicting none (1.04 against 0.54 J/m²). The dipole is unchecked. Where two metals' barriers were calculated to differ by 0.65 eV or more, the measured difference was typically a third of that, so a ranking of metals is the calculation's, and may not hold in real contacts. The 25 electron barriers that were calculated at 0.6 eV or less, with 1.5 eV or more for holes, were 0.5 eV too low on average. About a fifth of the library was added after this comparison: most of its magnets, ordered alloys and semimetals, every crystal of over 24 atoms, and those with Pr, Nd or a noble gas. Eleven electron barriers with those metals, seven of them Cr's, were then 0.77 eV off, or 0.43 without Cr on BN, which was 2.2 eV too low. Three more were stopped unfinished.", "properties": {"electron barrier": {"bar": "missed, with an error in a change of substrate of 0.63 eV, against a bar of 0.40 and 1.31 for predicting no change", "least_change_taken_as_resolved": "0.65 eV"}, "hole barrier": {"bar": "missed, with an error in a change of substrate of 0.80 eV, against a bar of 0.40 and 1.71 for predicting no change", "least_change_taken_as_resolved": "0.8 eV"}}, "failed": {"a barrier's change between two metals on one substrate": "an error of 0.44 eV, against a bar of 0.40 and 0.38 for predicting no change", "work of separation": "an error in a change of 1.04 J/m², against a bar of 0.45 and 0.54 for predicting no change"}}, "known_limit": "Against measurements of liquid metals on crystals with a gap, this method's works of separation did worse than predicting no change. They are those of ideal, clean faces, and can be many times the measured ones, above all on diamond, SiC and nitrides.", "warnings": ["Nothing tests how far the two crystals would react in time, or whether this interface could be grown. Other faces, endings or oxygen contents can give very different values."], "caution": "Some of these results are doubtful; see the notes after them.", "substrate": {"formula": "Pb2O3", "space_group": "P2_1/c", "lattice_lengths_A": [7.562, 5.659, 7.824], "face": "(100)", "cells_in_the_ending": 1, "outer_planes_before_relaxing": "Pb₂O₂, O₂ at 1.4 Å, Pb₂O₂ at 2.2 Å", "on_the_relaxed_bare_face": "each element's outermost atom lies at a depth of 0.0 Å for Pb and 0.1 Å for O", "hse06_gap_eV": 1.99, "r2scan_rvv10_gap_without_spin_orbit_coupling_eV": 1.41, "spin_orbit_coupling_included": true, "bare_ionisation_energy_eV": 6.08, "bare_electron_affinity_eV": 4.1}, "film": {"formula": "TaN", "space_group": "P-6m2", "lattice_lengths_A": [2.931, 2.931, 2.881], "face": "(10-11)", "cells_in_the_ending": 1, "outer_planes_before_relaxing": "Ta, N at 0.3 Å, Ta at 1.9 Å, N at 2.2 Å", "on_the_relaxed_bare_face": "each element's outermost atom lies at a depth of 0.0 Å for Ta and 0.3 Å for N", "note": "The lattice lengths are the unstrained crystal's, and the bare levels the strained film's.", "bare_work_function_eV": 4.53}, "fit": "4 cells of TaN(10-11) on 1 of Pb₂O₃(100), with [1-210] along [010], in 44.3 Å² and 136 atoms; the film is strained by +1.9% and −3.5% in the plane and +0.4% along its normal", "values": {"electron_barrier_eV": 0.52, "hole_barrier_eV": 1.47, "work_of_separation_J_per_m2": 4.18, "shortest_distance_across_A": 1.94, "interface_dipole_eV": -0.08}, "standard_errors": {}, "definitions": {"electron_barrier_eV": "The substrate's conduction edge less the Fermi level.", "hole_barrier_eV": "The Fermi level less the substrate's valence edge.", "work_of_separation_J_per_m2": "The energy to part the interface into two relaxed slabs, with the film still strained.", "shortest_distance_across_A": "The shortest distance between an atom of the substrate and one of the film.", "interface_dipole_eV": "How far joining raises the film's levels against the substrate's, from where a common vacuum level puts them."}, "search": ["the learned potential PET-MAD, with D3's dispersion, relaxed 32 placings, and has a work of separation of 4.04 J/m² for this one", "Pb₂O₃ ends, before relaxing and in one cell of its face, in Pb₂O₂, O₂ at 1.4 Å, Pb₂O₂ at 2.2 Å", "TaN ends, before relaxing and in one cell of its face, in Ta, N at 0.3 Å, Ta at 1.9 Å, N at 2.2 Å"], "other_endings": [], "bonding": "shortest distance across 1.94 Å (Ta–O, the film's atom first); contacts within 1.17 times their covalent radii and 0.7 Å of both atoms' shortest: Ta–O 9.0 per nm² at 1.94–2.02 Å", "structure": {"cell_A": [[5.659, 0.0, 0.0], [0.0, 7.824, 0.0], [0.0, 0.0, 53.76]], "symbols": "Pb Pb O O O O Pb Pb O O O O Pb Pb O O O O Pb Pb Pb Pb O O O O Pb Pb O O O O Pb Pb O O O O Pb Pb Pb Pb O O O O Pb Pb O O O O Pb Pb O O O O Pb Pb Pb Pb O O O O Pb Pb O O O O Pb Pb O O O O Pb Pb N Ta N Ta N Ta N Ta N Ta N Ta N Ta N Ta N Ta N Ta N Ta N Ta N Ta N Ta N Ta N Ta N Ta N Ta N Ta N Ta N Ta N Ta N Ta N Ta N Ta N Ta N Ta N Ta", "substrate_atoms": 80, "positions_from_the_learned_potential_A": [[4.27, 6.91, 6.68], [4.22, 3.0, 6.68], [2.29, 7.8, 6.79], [0.54, 3.89, 6.8], [5.07, 1.15, 7.9], [3.42, 5.06, 7.9], [1.41, 4.34, 8.58], [1.42, 0.43, 8.58], [2.55, 2.39, 8.74], [0.28, 6.3, 8.75], [3.2, 7.55, 9.82], [5.29, 3.63, 9.82], [4.22, 5.57, 9.92], [4.27, 1.66, 9.92], [0.56, 0.9, 10.53], [2.26, 4.81, 10.53], [3.55, 2.05, 11.86], [4.94, 5.96, 11.86], [1.36, 2.69, 11.99], [1.47, 6.61, 11.99], [4.3, 4.28, 13.53], [4.19, 0.37, 13.53], [2.11, 4.93, 13.66], [0.72, 1.01, 13.66], [5.14, 6.1, 14.91], [3.35, 2.19, 14.91], [1.44, 1.35, 15.62], [1.39, 5.27, 15.62], [2.45, 7.21, 15.78], [0.38, 3.3, 15.78], [3.21, 4.62, 16.71], [5.28, 0.71, 16.71], [4.22, 2.66, 16.86], [4.27, 6.57, 16.86], [0.52, 5.74, 17.57], [2.31, 1.83, 17.57], [3.55, 6.91, 18.82], [4.94, 3.0, 18.82], [1.36, 7.56, 18.95], [1.47, 3.65, 18.95], [4.3, 1.32, 20.49], [4.19, 5.23, 20.49], [2.11, 1.97, 20.62], [0.72, 5.88, 20.62], [5.14, 3.14, 21.87], [3.35, 7.05, 21.87], [1.44, 6.22, 22.58], [1.39, 2.31, 22.58], [2.45, 4.26, 22.73], [0.38, 0.34, 22.73], [3.21, 1.66, 23.66], [5.28, 5.58, 23.66], [4.22, 7.52, 23.82], [4.27, 3.61, 23.82], [0.52, 2.78, 24.53], [2.31, 6.69, 24.53], [3.55, 3.95, 25.78], [4.94, 0.04, 25.78], [1.36, 4.6, 25.91], [1.47, 0.69, 25.91], [4.3, 6.18, 27.45], [4.19, 2.27, 27.45], [2.11, 6.83, 27.58], [0.72, 2.92, 27.58], [4.96, 0.08, 29.03], [3.53, 3.98, 29.04], [1.53, 3.38, 29.47], [1.3, 7.29, 29.47], [2.36, 1.35, 29.61], [0.47, 5.26, 29.6], [2.92, 6.39, 30.74], [5.57, 2.48, 30.75], [4.46, 4.58, 31.02], [4.03, 0.67, 31.02], [0.73, 7.65, 31.7], [2.09, 3.76, 31.7], [3.62, 1.84, 34.06], [4.92, 5.75, 34.06], [1.04, 1.99, 32.54], [1.81, 5.91, 32.55], [0.73, 2.52, 47.08], [2.15, 4.06, 46.85], [0.73, 4.63, 45.26], [0.73, 2.39, 44.96], [2.15, 2.92, 43.34], [0.73, 4.57, 43.06], [2.15, 5.09, 41.46], [2.15, 2.85, 41.15], [0.74, 3.35, 39.57], [2.15, 5.02, 39.24], [2.15, 1.6, 37.65], [0.75, 3.29, 37.32], [2.16, 3.82, 35.76], [3.6, 5.47, 35.44], [4.98, 6.44, 47.08], [0.74, 0.14, 46.85], [4.98, 0.72, 45.26], [4.98, 6.31, 44.96], [0.73, 6.83, 43.34], [4.98, 0.66, 43.06], [0.73, 1.17, 41.46], [0.73, 6.76, 41.15], [4.98, 7.26, 39.57], [0.74, 1.11, 39.24], [0.74, 5.51, 37.64], [4.98, 7.2, 37.33], [0.73, 7.73, 35.76], [2.19, 1.56, 35.43], [3.56, 2.52, 47.08], [4.98, 4.06, 46.85], [3.56, 4.63, 45.26], [3.56, 2.39, 44.96], [4.98, 2.92, 43.34], [3.56, 4.57, 43.06], [4.98, 5.09, 41.46], [4.98, 2.85, 41.15], [3.56, 3.35, 39.57], [4.98, 5.02, 39.25], [4.99, 1.61, 37.66], [3.56, 3.29, 37.33], [4.99, 3.74, 35.84], [0.69, 5.47, 35.43], [2.15, 6.44, 47.08], [3.57, 0.14, 46.85], [2.15, 0.72, 45.26], [2.15, 6.31, 44.96], [3.56, 6.83, 43.34], [2.15, 0.66, 43.06], [3.56, 1.17, 41.46], [3.56, 6.76, 41.15], [2.15, 7.26, 39.57], [3.56, 1.11, 39.25], [3.56, 5.52, 37.66], [2.14, 7.2, 37.32], [3.56, 7.66, 35.84], [4.95, 1.56, 35.44]], "relaxed_positions_A": [[4.27, 6.91, 6.68], [4.22, 3.0, 6.68], [2.29, 7.8, 6.79], [0.54, 3.89, 6.8], [5.07, 1.15, 7.9], [3.42, 5.06, 7.9], [1.41, 4.34, 8.58], [1.42, 0.43, 8.58], [2.55, 2.39, 8.74], [0.28, 6.3, 8.75], [3.2, 7.55, 9.82], [5.29, 3.63, 9.82], [4.22, 5.57, 9.92], [4.27, 1.66, 9.92], [0.56, 0.9, 10.53], [2.26, 4.81, 10.53], [3.55, 2.05, 11.86], [4.94, 5.96, 11.86], [1.36, 2.69, 11.99], [1.47, 6.61, 11.99], [4.3, 4.28, 13.53], [4.19, 0.37, 13.53], [2.11, 4.93, 13.66], [0.72, 1.01, 13.66], [5.14, 6.1, 14.91], [3.35, 2.19, 14.91], [1.44, 1.35, 15.62], [1.39, 5.27, 15.62], [2.45, 7.21, 15.78], [0.38, 3.3, 15.78], [3.21, 4.62, 16.71], [5.28, 0.71, 16.71], [4.22, 2.66, 16.86], [4.27, 6.57, 16.86], [0.52, 5.74, 17.57], [2.31, 1.83, 17.57], [3.55, 6.91, 18.82], [4.94, 3.0, 18.82], [1.36, 7.56, 18.95], [1.47, 3.65, 18.95], [4.3, 1.32, 20.49], [4.19, 5.23, 20.49], [2.11, 1.97, 20.62], [0.72, 5.88, 20.62], [5.14, 3.14, 21.87], [3.35, 7.05, 21.87], [1.44, 6.22, 22.58], [1.39, 2.31, 22.58], [2.45, 4.26, 22.73], [0.38, 0.34, 22.73], [3.21, 1.66, 23.66], [5.28, 5.58, 23.66], [4.22, 7.52, 23.82], [4.27, 3.61, 23.82], [0.52, 2.78, 24.53], [2.31, 6.69, 24.53], [3.55, 3.95, 25.78], [4.94, 0.04, 25.78], [1.36, 4.6, 25.91], [1.47, 0.69, 25.91], [4.3, 6.18, 27.45], [4.19, 2.27, 27.45], [2.11, 6.83, 27.58], [0.72, 2.92, 27.58], [4.96, 0.09, 29.01], [3.52, 3.97, 29.03], [1.53, 3.38, 29.47], [1.28, 7.26, 29.47], [2.32, 1.34, 29.63], [0.44, 5.24, 29.51], [2.94, 6.41, 30.74], [5.59, 2.46, 30.76], [4.47, 4.59, 31.01], [4.06, 0.67, 31.02], [0.63, 7.51, 31.64], [2.01, 3.88, 31.71], [3.66, 1.88, 34.02], [4.95, 5.74, 34.01], [1.14, 1.99, 32.5], [1.86, 5.97, 32.56], [0.75, 2.51, 47.07], [2.17, 4.04, 46.84], [0.75, 4.62, 45.25], [0.75, 2.38, 44.96], [2.16, 2.9, 43.33], [0.75, 4.56, 43.05], [2.16, 5.07, 41.45], [2.16, 2.83, 41.14], [0.75, 3.35, 39.54], [2.16, 5.02, 39.23], [2.16, 1.62, 37.6], [0.75, 3.3, 37.32], [2.16, 3.82, 35.74], [3.61, 5.46, 35.41], [4.99, 6.42, 47.07], [0.75, 0.13, 46.84], [4.99, 0.71, 45.25], [4.99, 6.29, 44.96], [0.75, 6.82, 43.33], [4.99, 0.65, 43.05], [0.75, 1.16, 41.45], [0.75, 6.75, 41.14], [4.99, 7.26, 39.54], [0.75, 1.11, 39.23], [0.75, 5.53, 37.61], [4.99, 7.21, 37.32], [0.75, 7.72, 35.75], [2.21, 1.56, 35.4], [3.58, 2.51, 47.07], [5.0, 4.04, 46.84], [3.58, 4.62, 45.25], [3.58, 2.38, 44.96], [4.99, 2.9, 43.33], [3.58, 4.56, 43.05], [4.99, 5.07, 41.45], [4.99, 2.83, 41.14], [3.58, 3.35, 39.54], [4.99, 5.02, 39.23], [4.99, 1.61, 37.62], [3.57, 3.3, 37.32], [4.99, 3.76, 35.82], [0.69, 5.46, 35.41], [2.16, 6.42, 47.07], [3.58, 0.13, 46.84], [2.16, 0.71, 45.25], [2.16, 6.29, 44.96], [3.58, 6.82, 43.33], [2.16, 0.65, 43.05], [3.58, 1.16, 41.45], [3.58, 6.75, 41.14], [2.16, 7.26, 39.54], [3.58, 1.11, 39.23], [3.58, 5.53, 37.62], [2.16, 7.21, 37.31], [3.58, 7.66, 35.8], [4.97, 1.56, 35.42]], "largest_force_eV_per_A": 0.079}, "notes_on_the_results": {"warnings": ["The joined cell has rearranged, moving an atom of O in Pb₂O₃ by 1.6 Å, and another search could end elsewhere.", "The crystals have begun to react or mix, and the values include that. These atoms have lost at least half of their shortest bonds to their own crystal, and are bonded to the other: 2 O of Pb₂O₃ (from Pb to Ta)."]}, "run_times": ["structure search with the learned potential PET-MAD and D3 (136 atoms): 367 s on 16 vCPUs (AMD EPYC).", "r²SCAN+rVV10 potentials and edges of a bulk crystal in our DFT code (20 atoms): 25 s on 16 vCPUs (Intel Xeon).", "HSE06 band edges of a bulk crystal in our DFT code (20 atoms): 13 s on 60 vCPUs (AMD EPYC).", "r²SCAN+rVV10 relaxation of a slab in our DFT code, 3 runs (56 to 136 atoms): 61 to 547 s each on 16 vCPUs (Intel Xeon).", "r²SCAN+rVV10 single point of a slab in our DFT code, 3 runs (56 to 136 atoms): 112 to 668 s each on 16 vCPUs (Intel Xeon)."]}